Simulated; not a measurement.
{"material": "Fm-3m HfO₂(110) on F-43m NbFeSb(110)", "family": "junctions of semiconductors and insulators", "design": {"substrate": "NbFeSb", "film": "HfO2 Fm-3m", "fit": 1}, "method": "One abrupt interface between two stoichiometric slabs in vacuum, at 0 K, with the film strained to the substrate. Indices are on the axes of each space group's standard setting. Each crystal was relaxed beforehand in r²SCAN+rVV10 in VASP. The learned potential PET-MAD ranked its faces and endings, and with D3 chose the arrangement, and but for magnetic metals and some other magnets set the film's thinning and inner displacements and each slab's far face, which DFT holds as they are. r²SCAN+rVV10 in our DFT code (PAW, 480 eV, dipole correction) relaxed up to 6 Å on each side of the interface, and the same atoms of each slab alone, for up to three pairs of endings. The values are those of the pair with the highest work of separation less the cost of its two cuts, which is the potential's less what the bare slabs gain in DFT. Band edges are those of the unstrained bulk crystals in HSE06, plus any spin–orbit shift from r²SCAN in VASP, lined up by the atoms' potentials in each slab's middle, and followed to the interface along any field there.", "check_against_measurements": {"summary": "The valence offsets were compared with published measurements on 103 pairs, whatever face was measured, and the conduction offsets on 40, many of them derived from measured gaps. They were 0.91 and 0.93 eV off (root mean square). Half of the valence offsets were within 0.38 eV, but 19 missed by over 1 eV, and the worst by 3.9 eV. Sorted afterwards, those with a face that is said to be made neutral by a partly filled plane, or with a warning of a field, did no better than predicting no change, and those with a gap of over 6 eV were about 1.2 eV off. The work and the dipole are unchecked. About a fifth of the library was added after this comparison: most of its magnets, ordered alloys and semimetals, every crystal of over 24 atoms, and those with Pr, Nd or a noble gas.", "properties": {"valence offset": {"bar": "missed, with a mean error in a change of 0.92 eV, against a bar of 0.35 and 1.76 for predicting no change", "least_change_taken_as_resolved": "0.95 eV"}, "conduction offset": {"bar": "missed, with a mean error in a change of 0.70 eV, against a bar of 0.35 and 1.42 for predicting no change", "least_change_taken_as_resolved": "0.95 eV"}}}, "known_limit": "Our DFT code often warns that a k-mesh, which is shifted off Γ, lacks the crystal's symmetry. For 107 bulk crystals with that warning, the HSE06 gaps were within 0.1 eV of VASP's. Its effect on the slabs is untested.", "warnings": ["Nothing tests how far the two crystals would react in time, or whether this interface could be grown. Other faces, endings or oxygen contents can give very different values."], "caution": "Some of these results are doubtful; see the notes after them.", "substrate": {"formula": "NbFeSb", "space_group": "F-43m", "lattice_lengths_A": [5.91, 5.91, 5.91], "face": "(110)", "cells_in_the_ending": 1, "outer_planes_before_relaxing": "NbFeSb, NbFeSb at 2.1 Å", "on_the_relaxed_bare_face": "each element's outermost atom lies at a depth of 0.0 Å for Sb, 0.3 Å for Nb and 0.3 Å for Fe", "hse06_gap_eV": 1.26, "r2scan_rvv10_gap_without_spin_orbit_coupling_eV": 0.75, "spin_orbit_coupling_included": true, "bare_ionisation_energy_eV": 4.71, "bare_electron_affinity_eV": 3.45}, "film": {"formula": "HfO2", "space_group": "Fm-3m", "lattice_lengths_A": [5.038, 5.038, 5.038], "face": "(110)", "cells_in_the_ending": 1, "outer_planes_before_relaxing": "HfO₂, HfO₂ at 1.8 Å", "on_the_relaxed_bare_face": "each element's outermost atom lies at a depth of 0.0 Å for O and 0.3 Å for Hf", "note": "The lattice lengths are the unstrained crystal's, and the bare levels the strained film's.", "hse06_gap_eV": 5.43, "r2scan_rvv10_gap_without_spin_orbit_coupling_eV": 4.29, "spin_orbit_coupling_included": true, "bare_ionisation_energy_eV": 6.27, "bare_electron_affinity_eV": 0.84}, "fit": "3 cells of HfO₂(110) on 2 of NbFeSb(110), with [1-1-2] along [001], in 49.4 Å² and 165 atoms; the film is strained by −4.2% and −4.2% in the plane and +4.0% along its normal", "values": {"valence_offset_eV": -3.98, "conduction_offset_eV": 0.19, "work_of_separation_J_per_m2": 1.87, "shortest_distance_across_A": 1.99, "interface_dipole_eV": -2.42, "alignment": "straddling (type I), with the lower conduction edge in NbFeSb and the higher valence edge in NbFeSb"}, "standard_errors": {}, "definitions": {"valence_offset_eV": "The film's valence edge less the substrate's.", "conduction_offset_eV": "The film's conduction edge less the substrate's.", "work_of_separation_J_per_m2": "The energy to part the interface into two relaxed slabs, with the film still strained.", "shortest_distance_across_A": "The shortest distance between an atom of the substrate and one of the film.", "interface_dipole_eV": "How far joining raises the film's levels against the substrate's, from where a common vacuum level puts them."}, "search": ["the learned potential PET-MAD, with D3's dispersion, relaxed 32 placings, and has a work of separation of 2.17 J/m² for this one", "NbFeSb ends, before relaxing and in one cell of its face, in NbFeSb, NbFeSb at 2.1 Å", "HfO₂ ends, before relaxing and in one cell of its face, in HfO₂, HfO₂ at 1.8 Å"], "other_endings": [], "bonding": "shortest distance across 1.99 Å (O–Fe, the film's atom first); contacts within 1.17 times their covalent radii and 0.7 Å of both atoms' shortest: O–Fe 2.0 per nm² at 1.99 Å, O–Nb 6.1 per nm² at 2.03–2.15 Å, Hf–Sb 4.0 per nm² at 2.87–3.36 Å, Hf–Fe 2.0 per nm² at 3.04 Å", "structure": {"cell_A": [[0.0, 5.91, 0.0], [-8.358, 0.0, 0.0], [0.0, 0.0, 56.0]], "symbols": "Nb Fe Sb Nb Fe Sb Nb Fe Sb Nb Fe Sb Nb Fe Sb Nb Fe Sb Nb Fe Sb Nb Fe Sb Nb Fe Sb Nb Fe Sb Nb Fe Sb Nb Fe Sb Nb Fe Sb Nb Fe Sb Nb Fe Sb Nb Fe Sb Nb Fe Sb Nb Fe Sb Nb Fe Sb Nb Fe Sb Nb Fe Sb Nb Fe Sb Hf O O Hf O O Hf O O Hf O O Hf O O Hf O O Hf O O Hf O O Hf O O Hf O O Hf O O Hf O O Hf O O Hf O O Hf O O Hf O O Hf O O Hf O O Hf O O Hf O O Hf O O Hf O O Hf O O Hf O O Hf O O Hf O O Hf O O Hf O O Hf O O Hf O O Hf O O Hf O O Hf O O", "substrate_atoms": 66, "positions_from_the_learned_potential_A": [[-4.18, 0.05, 7.05], [-2.09, 1.48, 7.11], [-4.18, 3.04, 6.76], [-2.09, 2.96, 8.95], [-4.18, 4.49, 9.02], [-2.09, 0.0, 9.09], [-4.18, 0.02, 11.15], [-2.09, 1.49, 11.16], [-4.18, 2.97, 11.09], [-2.09, 2.96, 13.21], [-4.18, 4.43, 13.21], [-2.09, 5.91, 13.21], [-4.18, 0.0, 15.3], [-2.09, 1.48, 15.3], [-4.18, 2.96, 15.3], [-2.09, 2.96, 17.39], [-4.18, 4.43, 17.39], [-2.09, 0.0, 17.39], [-4.18, 0.0, 19.48], [-2.09, 1.48, 19.48], [-4.18, 2.96, 19.48], [-2.09, 2.96, 21.57], [-4.18, 4.43, 21.57], [-2.09, 0.0, 21.57], [-4.19, 0.01, 23.71], [-2.1, 1.49, 23.65], [-4.19, 2.97, 23.64], [-2.13, 2.96, 25.69], [-4.18, 4.45, 25.75], [-2.03, 5.89, 25.78], [-4.2, 0.11, 27.8], [-1.99, 1.35, 27.82], [-4.08, 2.96, 27.89], [-0.0, 0.05, 7.05], [-6.27, 1.48, 7.11], [-0.0, 3.04, 6.76], [-6.27, 2.96, 8.95], [-8.36, 4.49, 9.02], [-6.27, 0.0, 9.09], [-8.36, 0.02, 11.15], [-6.27, 1.49, 11.16], [-0.0, 2.97, 11.09], [-6.27, 2.96, 13.21], [0.0, 4.43, 13.21], [-6.27, 5.91, 13.21], [-8.36, 0.0, 15.3], [-6.27, 1.48, 15.3], [0.0, 2.96, 15.3], [-6.27, 2.96, 17.39], [-8.36, 4.43, 17.39], [-6.27, 0.0, 17.39], [0.0, 0.0, 19.48], [-6.27, 1.48, 19.48], [-8.36, 2.96, 19.48], [-6.27, 2.96, 21.57], [0.0, 4.43, 21.57], [-6.27, 0.0, 21.57], [-8.35, 0.01, 23.65], [-6.26, 1.47, 23.65], [-8.35, 2.95, 23.66], [-6.21, 2.98, 25.76], [-0.0, 4.46, 25.64], [-6.35, 0.02, 25.82], [-0.03, 0.16, 28.32], [-6.24, 1.55, 27.81], [-0.07, 3.11, 27.67], [-5.35, 1.37, 48.98], [-3.25, 1.37, 49.23], [-1.86, 3.34, 49.24], [-2.56, 2.36, 47.49], [-3.24, 4.34, 47.33], [-1.88, 0.36, 47.33], [-2.55, 5.32, 45.42], [-3.23, 1.41, 45.48], [-1.87, 3.33, 45.48], [-2.55, 2.36, 43.63], [-0.45, 2.39, 43.63], [-4.66, 2.34, 43.63], [-2.55, 5.32, 41.78], [-3.23, 1.4, 41.77], [-1.88, 3.32, 41.77], [-2.55, 2.36, 39.92], [-0.45, 2.39, 39.92], [-1.88, 0.37, 39.92], [-2.55, 5.32, 38.07], [-3.23, 1.4, 38.07], [-1.88, 3.32, 38.07], [-2.55, 2.36, 36.22], [-0.45, 2.39, 36.22], [-1.88, 0.37, 36.22], [-2.56, 5.37, 34.4], [-3.15, 1.47, 34.38], [-1.8, 3.4, 34.09], [-2.55, 2.42, 32.27], [-0.44, 2.0, 31.89], [-1.9, 0.16, 32.52], [-2.5, 5.37, 30.57], [-3.27, 1.38, 30.74], [-1.85, 3.46, 30.6], [-8.13, 3.34, 48.98], [-6.04, 3.34, 49.23], [-4.64, 5.31, 49.24], [-5.34, 4.33, 47.49], [-6.03, 0.4, 47.33], [-4.66, 2.33, 47.33], [-5.34, 1.38, 45.42], [-6.01, 3.38, 45.48], [-4.66, 5.3, 45.48], [-5.34, 4.33, 43.63], [-3.23, 4.36, 43.63], [-7.45, 4.31, 43.63], [-5.34, 1.38, 41.78], [-6.02, 3.37, 41.77], [-4.66, 5.29, 41.77], [-5.34, 4.33, 39.92], [-3.23, 4.36, 39.92], [-4.66, 2.34, 39.92], [-5.34, 1.38, 38.07], [-6.02, 3.37, 38.07], [-4.66, 5.29, 38.07], [-5.34, 4.33, 36.22], [-3.23, 4.36, 36.22], [-4.66, 2.34, 36.22], [-5.26, 1.41, 34.46], [-6.01, 3.42, 34.4], [-4.66, 5.36, 34.24], [-5.49, 4.15, 32.51], [-3.54, 4.31, 32.12], [-4.77, 2.15, 32.58], [-5.31, 1.38, 30.57], [-6.06, 3.33, 30.72], [-4.42, 5.46, 29.66], [-2.56, 5.31, 48.98], [-0.47, 5.31, 49.23], [-7.43, 1.37, 49.24], [-8.13, 0.39, 47.49], [-0.46, 2.37, 47.33], [-7.45, 4.3, 47.33], [-8.13, 3.35, 45.42], [-0.44, 5.35, 45.48], [-7.44, 1.36, 45.48], [-8.13, 0.39, 43.63], [-6.02, 0.42, 43.63], [-1.88, 0.37, 43.63], [-8.13, 3.35, 41.78], [-0.45, 5.34, 41.77], [-7.45, 1.35, 41.77], [-8.13, 0.39, 39.92], [-6.02, 0.42, 39.92], [-7.45, 4.31, 39.92], [-8.13, 3.35, 38.07], [-0.45, 5.34, 38.07], [-7.45, 1.35, 38.07], [-8.13, 0.39, 36.22], [-6.02, 0.42, 36.22], [-7.45, 4.31, 36.22], [-8.12, 3.37, 34.48], [-0.4, 5.4, 34.43], [-7.38, 1.4, 34.14], [-8.16, 0.23, 32.55], [-6.17, 0.12, 31.92], [-7.71, 4.1, 32.54], [-8.14, 3.32, 30.52], [-0.31, 5.41, 30.36], [-7.13, 1.33, 29.54]], "relaxed_positions_A": [[-4.18, 0.05, 7.05], [-2.09, 1.48, 7.11], [-4.18, 3.04, 6.76], [-2.09, 2.96, 8.95], [-4.18, 4.49, 9.02], [-2.09, 0.0, 9.09], [-4.18, 0.02, 11.15], [-2.09, 1.49, 11.16], [-4.18, 2.97, 11.09], [-2.09, 2.96, 13.21], [-4.18, 4.43, 13.21], [-2.09, 5.91, 13.21], [-4.18, 0.0, 15.3], [-2.09, 1.48, 15.3], [-4.18, 2.96, 15.3], [-2.09, 2.96, 17.39], [-4.18, 4.43, 17.39], [-2.09, 0.0, 17.39], [-4.18, 0.0, 19.48], [-2.09, 1.48, 19.48], [-4.18, 2.96, 19.48], [-2.09, 2.96, 21.57], [-4.18, 4.43, 21.57], [-2.09, 0.0, 21.57], [-4.19, 0.01, 23.7], [-2.1, 1.49, 23.68], [-4.19, 2.96, 23.63], [-2.11, 2.98, 25.67], [-4.18, 4.44, 25.75], [-2.03, 5.91, 25.81], [-4.23, 0.01, 27.82], [-2.02, 1.3, 27.95], [-4.08, 2.88, 27.8], [-0.0, 0.05, 7.05], [-6.27, 1.48, 7.11], [-0.0, 3.04, 6.76], [-6.27, 2.96, 8.95], [-8.36, 4.49, 9.02], [-6.27, 0.0, 9.09], [-8.36, 0.02, 11.15], [-6.27, 1.49, 11.16], [-0.0, 2.97, 11.09], [-6.27, 2.96, 13.21], [0.0, 4.43, 13.21], [-6.27, 5.91, 13.21], [-8.36, 0.0, 15.3], [-6.27, 1.48, 15.3], [0.0, 2.96, 15.3], [-6.27, 2.96, 17.39], [-8.36, 4.43, 17.39], [-6.27, 0.0, 17.39], [0.0, 0.0, 19.48], [-6.27, 1.48, 19.48], [-8.36, 2.96, 19.48], [-6.27, 2.96, 21.57], [0.0, 4.43, 21.57], [-6.27, 0.0, 21.57], [-8.36, -0.01, 23.66], [-6.26, 1.47, 23.68], [-8.34, 2.94, 23.63], [-6.24, 2.97, 25.74], [-0.01, 4.44, 25.65], [-6.35, 0.01, 25.81], [0.01, 0.1, 28.34], [-6.22, 1.5, 27.86], [-0.08, 3.05, 27.65], [-5.34, 1.29, 48.96], [-3.25, 1.29, 49.22], [-1.85, 3.26, 49.23], [-2.55, 2.28, 47.48], [-3.24, 4.26, 47.31], [-1.87, 0.28, 47.31], [-2.55, 5.24, 45.4], [-3.22, 1.33, 45.47], [-1.87, 3.25, 45.47], [-2.55, 2.28, 43.61], [-0.44, 2.31, 43.61], [-4.66, 2.26, 43.61], [-2.55, 5.24, 41.76], [-3.23, 1.32, 41.76], [-1.87, 3.24, 41.76], [-2.55, 2.28, 39.91], [-0.44, 2.31, 39.91], [-1.87, 0.29, 39.91], [-2.55, 5.24, 38.06], [-3.23, 1.32, 38.06], [-1.87, 3.24, 38.06], [-2.55, 2.28, 36.2], [-0.44, 2.31, 36.2], [-1.87, 0.29, 36.2], [-2.6, 5.24, 34.22], [-3.16, 1.36, 34.36], [-1.77, 3.26, 34.18], [-2.51, 2.37, 32.27], [-0.39, 1.95, 31.92], [-1.87, 0.13, 32.45], [-2.38, 5.47, 30.41], [-3.23, 1.41, 30.71], [-1.82, 3.55, 30.76], [-8.13, 3.26, 48.96], [-6.04, 3.26, 49.22], [-4.64, 5.23, 49.23], [-5.34, 4.25, 47.48], [-6.02, 0.32, 47.31], [-4.66, 2.25, 47.31], [-5.34, 1.3, 45.4], [-6.01, 3.3, 45.47], [-4.65, 5.22, 45.47], [-5.34, 4.25, 43.61], [-3.23, 4.28, 43.61], [-7.44, 4.23, 43.61], [-5.34, 1.3, 41.76], [-6.01, 3.29, 41.76], [-4.66, 5.21, 41.76], [-5.34, 4.25, 39.91], [-3.23, 4.28, 39.91], [-4.66, 2.26, 39.91], [-5.34, 1.3, 38.06], [-6.01, 3.29, 38.06], [-4.66, 5.21, 38.06], [-5.34, 4.25, 36.2], [-3.23, 4.28, 36.2], [-4.66, 2.26, 36.2], [-5.25, 1.34, 34.4], [-5.99, 3.34, 34.39], [-4.71, 5.3, 34.32], [-5.45, 4.08, 32.48], [-3.46, 4.25, 32.48], [-4.75, 2.07, 32.54], [-5.29, 1.28, 30.5], [-6.02, 3.28, 30.73], [-4.34, 5.36, 29.76], [-2.55, 5.23, 48.96], [-0.46, 5.23, 49.22], [-7.42, 1.29, 49.23], [-8.12, 0.31, 47.48], [-0.45, 2.29, 47.31], [-7.44, 4.22, 47.31], [-8.12, 3.27, 45.4], [-0.44, 5.27, 45.47], [-7.44, 1.28, 45.47], [-8.12, 0.31, 43.61], [-6.01, 0.34, 43.61], [-1.87, 0.29, 43.61], [-8.12, 3.27, 41.76], [-0.44, 5.26, 41.76], [-7.44, 1.27, 41.76], [-8.12, 0.31, 39.91], [-6.01, 0.34, 39.91], [-7.44, 4.23, 39.91], [-8.12, 3.27, 38.06], [-0.44, 5.26, 38.06], [-7.44, 1.27, 38.06], [-8.12, 0.31, 36.2], [-6.01, 0.34, 36.2], [-7.44, 4.23, 36.2], [-8.1, 3.29, 34.44], [-0.42, 5.32, 34.4], [-7.38, 1.31, 34.16], [-8.14, 0.15, 32.5], [-6.13, 0.07, 31.95], [-7.66, 4.03, 32.55], [-8.1, 3.23, 30.5], [-0.17, 5.34, 30.38], [-7.17, 1.36, 29.61]], "largest_force_eV_per_A": 0.076}, "notes_on_the_results": {"warnings": ["Alone, the slab of NbFeSb has states deep in its gap, as a face that isn't fully reconstructed does. Its bare levels, the dipole and the work may therefore be far from a real surface's, and so may the line-up where the crystals hardly bond.", "In the slab of HfO₂, the elements' potentials have shifted from the bulk's by amounts that differ by 0.48 eV, and their mean places its edges.", "The joined cell has next to no gap in r²SCAN, so the offsets depend on how the states there are filled."]}, "run_times": ["structure search with the learned potential PET-MAD and D3 (165 atoms): 483 s on 16 vCPUs (AMD EPYC).", "r²SCAN+rVV10 potentials and edges of a bulk crystal in our DFT code, 2 runs (3 atoms): 3 to 7 s each on 16 vCPUs (AMD EPYC, Intel Xeon).", "HSE06 band edges of a bulk crystal in our DFT code, 2 runs (3 atoms): 8 to 11 s each on 16 vCPUs (AMD EPYC, Intel Xeon).", "r²SCAN+rVV10 relaxation of a slab in our DFT code, 3 runs (66 to 165 atoms): 110 to 2,763 s each on 16 vCPUs (Intel Xeon).", "r²SCAN+rVV10 single point of a slab in our DFT code, 3 runs (66 to 165 atoms): 87 to 524 s each on 16 vCPUs (Intel Xeon)."]}